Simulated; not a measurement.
{"property": "local vibrational modes of a defect", "host": "monoclinic HfO₂", "formula": "HfO2", "defect": "N on a site of O paired with N on a site of O", "symbol": "N_O–N_O", "charge": "+1", "space_group_of_the_host": "P2_1/c", "series": ["Local modes of N on a site of O paired with another defect, in monoclinic HfO₂", "Local modes of N_O–N_O in monoclinic HfO₂, by charge", "Local modes of N_O–N_O(+1) across hosts"], "method": "Every value is calculated by DFT, and not measured, in the plane-wave PAW program VASP 6.6.1, and is in the meta-GGA r²SCAN unless it's under another method's name. The cell has 96 sites, on the lattice of r²SCAN in our DFT code, with one mean-value k-point, a cutoff of 500 eV and the PAW files Hf_sv_GW, N_GW_new and O_GW_new. Its charge has a uniform background, and its forces no correction for that. Each run began with a rough one in PBEsol, from neutral atoms, whose mismatch in charge can set off a BRMIX warning there. The form and spin that it starts from were the lowest at this charge in HSE06, in a search of many sites, shapes and spins in our DFT code, on an earlier build, in which this charge is stable for some Fermi levels. That leaves out states whose carrier spreads into the host's bands. Such a search misses a lower form in about 4% of cases. r²SCAN relaxed that start, and moved each light atom (N#2 and N#1) by ±0.02 Å along three axes. The other force constants began as the perfect supercell's in r²SCAN, with guessed springs for new bonds. Those that a local mode needs were then calculated, by further moves along it, until at least 95% of it lay along calculated moves. That analysis is by our own code. To compare methods, the screened hybrid HSE06 and the GGAs PBEsol and RPBE were each set to relax the defect in that cell, and to move it there along the highest of those modes, up to three (only the highest of a degenerate set), allowing for a small change in their shape. All keep that one lattice. Each method's own would change its values. There is no dispersion term, spin–orbit coupling, temperature or zero-point expansion of the lattice.", "lab_check": "For modes of heavier atoms, r²SCAN passed a check against 45 measured lines in semiconductors, with none in an oxide. It found no mode for one. Its harmonic values of the rest were 2.0% off on average and 9% at worst, and its changes between defects in one host were 8% off, with the right sign in 269 of the 270 that were over 3%. HSE06 was about 2% off, and PBEsol and RPBE 3 to 4% too low. Over both H and heavier atoms, 45 isotope shifts were 4.6% off. Most of the measured lines were read in abstracts, reviews and tables, and no mode in a gap of the host's bands was among them.", "known_error": "In 95 defects in oxides, nitrides and other crystals with wide gaps, a cell of about twice this size changed local modes by 0.5% on average and 2.6% at most, but for one that relaxed otherwise. A 2×2×2 k-mesh changed those of about 120 defects by 0.2% on average and 3% at most. Harder PAW files at 950 eV changed 115 defects' modes by 0.5% on average and 7% at most. Moving every atom changed three defects' by at most 0.2%. A mode near a band's edge can count as local in one cell and not in another, and one can be missed if it's weakly localised, above all in a gap, or if it lies mostly on a displaced neighbour. Under 1,000 cm⁻¹ HSE06's values, which come from its forces, are now and then rough. ", "definitions": "A local mode here lies outside the perfect crystal's phonon bands (over 1% above their top, or in a gap and 2.5% clear of them), and has at least 30% of its kinetic energy on the light atoms and their neighbours. The defect's other atoms may have modes of their own, which are given apart, and only where they were calculated and lie over 2% above the bands. The point group is that of the atoms within about 3 Å of the defect, to 0.05 Å. Modes that it makes degenerate are given as one, at their mean, since the cell's shape and its k-points can split them, and can lower the point group too. Wavenumbers are harmonic unless they're called anharmonic, and are for each element's commonest isotope. Whether a mode shows in infrared absorption or Raman scattering isn't calculated. A light atom's force constants and own wavenumbers are with every other atom held, along its three principal axes, and aren't lines of a spectrum. Its quartiles are those of the wavenumbers among which its kinetic energy along that axis is shared once all atoms move. Inside the host's bands these are rough, since they rest mostly on the perfect crystal's force constants, and are no sharp lines. A small v is a vacancy.", "notes": ["In the search this charge was stable over less than 0.15 eV of Fermi levels in HSE06, so it may not occur in equilibrium."], "structure_in_r²SCAN": {"shape": "One N lies 0.65 Å from a 3-fold site of O, with 1 N at 1.37 Å, 3 Hf at 2.19 to 2.21 Å and 4 O at 2.56 to 2.76 Å. One N lies 0.91 Å from a 3-fold site of O, with 1 N at 1.37 Å, 2 Hf at 2.11 to 2.18 Å and 3 O at 2.64 to 2.71 Å. Those two atoms are 1.37 Å apart.", "point_group": "C1", "atoms_Å": {"N#1": "0.000 0.000 0.000", "N#2": "0.164 0.470 -1.276", "Hf#3": "-1.153 -1.164 -1.478", "Hf#4": "1.965 1.589 -1.806", "Hf#5": "1.478 -1.470 0.659", "Hf#6": "-1.475 1.152 1.132", "O#7": "0.661 -2.162 -1.205", "O#8": "2.647 0.082 -0.479", "O#9": "-2.626 0.061 -0.480"}, "largest_force_left_eV/Å": 0.005}, "electrons_in_r²SCAN": {"net_spin_μB": 1, "moments_in_the_atoms'_spheres_μB": {"N#1": 0.17, "N#2": 0.44, "Hf#5": 0.08, "Hf#6": 0.07}, "least_gap_within_one_spin_at_the_k_point_eV": 1.33, "energies_of_other_net_spins_above_it_unrelaxed_eV": {"3 μB": 3.31}}, "top_of_the_host's_phonon_bands_in_r²SCAN": "820 cm⁻¹, from the force constants of a perfect cell of 144 sites. Those lack the long-range field of the longest longitudinal optical waves, which may lie higher, or in a gap. Without that field a gap among the optical bands can also close, and a mode in it then isn't listed.", "local_modes": [{"r²SCAN_wavenumber_cm⁻¹": 1106, "degeneracy": 1, "lies": "35% above the host's phonon bands", "motion": "It mainly stretches N#1–N#2.", "shares_of_its_kinetic_energy": {"N#2": 0.51, "N#1": 0.49}, "moves_for_a_longest_of_1": {"N#1": "-0.05 -0.29 0.94", "N#2": "0.23 0.45 -0.86"}, "changes_of_bonds_with_those_moves": {"N#1–N#2": 1.96, "N#2–Hf#3": 0.42, "N#2–Hf#4": -0.64, "N#1–Hf#5": -0.45, "N#1–Hf#6": -0.36, "N#1–Hf#3": 0.46, "N#1–O#7": 0.22, "N#1–O#9": 0.14, "N#1–O#8": 0.2}, "isotopes_in_r²SCAN": [{"change": "¹⁵N in place of ¹⁴N at N#2 and N#1", "wavenumber_cm⁻¹": 1069, "shift_cm⁻¹": -37.1}], "by_method_cm⁻¹": {"r²SCAN": 1106, "HSE06": 1167, "PBEsol": 1138, "RPBE": 1107}, "methods'_range_as_%_of_their_mean": 5.4}], "light_atoms_in_r²SCAN": [{"atom": "N#2", "neighbours_Å": {"N#1": 1.37, "Hf#3": 2.108, "Hf#4": 2.185}, "principal_axes": [{"axis": "-0.37 -0.57 0.74", "force_constant_eV/Å²": 36.5, "own_wavenumber_cm⁻¹": 842, "quartiles_cm⁻¹": [360, 740, 1110]}, {"axis": "0.67 0.39 0.63", "force_constant_eV/Å²": 17.3, "own_wavenumber_cm⁻¹": 579, "quartiles_cm⁻¹": [350, 630, 670]}, {"axis": "0.65 -0.73 -0.24", "force_constant_eV/Å²": 6.17, "own_wavenumber_cm⁻¹": 346, "quartiles_cm⁻¹": [300, 330, 380]}]}, {"atom": "N#1", "neighbours_Å": {"N#2": 1.37, "Hf#5": 2.186, "Hf#6": 2.187, "Hf#3": 2.207, "O#7": 2.562, "O#9": 2.67, "O#8": 2.692}, "principal_axes": [{"axis": "-0.02 -0.22 0.98", "force_constant_eV/Å²": 34.6, "own_wavenumber_cm⁻¹": 820, "quartiles_cm⁻¹": [260, 720, 1110]}, {"axis": "0.72 -0.68 -0.13", "force_constant_eV/Å²": 17.4, "own_wavenumber_cm⁻¹": 581, "quartiles_cm⁻¹": [500, 570, 660]}, {"axis": "0.69 0.70 0.17", "force_constant_eV/Å²": 11.0, "own_wavenumber_cm⁻¹": 462, "quartiles_cm⁻¹": [380, 460, 510]}]}], "bonds_by_method_Å": {"N#1–N#2": {"r²SCAN": 1.37, "HSE06": 1.36, "PBEsol": 1.36, "RPBE": 1.373}}, "host_crystal": {"primitive_cell_Å": ["5.1136 0.0000 -0.0068", "0.0000 5.1816 0.0000", "-0.8647 0.0000 5.2237"], "supercell_matrices": {"96 sites": [[0, 0, -2], [2, 0, 1], [-1, -2, 0]]}}, "run_times": ["r²SCAN relaxation, force constants and local modes, in VASP, in the small cell (96 atoms): 2,843 s on 32 vCPUs (AMD EPYC).", "HSE06 relaxation and displacements, in VASP, in the small cell (96 atoms): 6,879 s on 32 vCPUs (Intel Xeon).", "PBEsol relaxation and displacements, in VASP, in the small cell (96 atoms): 862 s on 32 vCPUs (Intel Xeon).", "RPBE relaxation and displacements, in VASP, in the small cell (96 atoms): 682 s on 32 vCPUs (AMD EPYC).", "r²SCAN single point at another spin, in VASP, in the small cell (96 atoms): 132 s on 32 vCPUs (AMD EPYC)."]}